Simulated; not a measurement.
{"series": "Diffusion of Cl in place of N, with one N vacancy, along grain boundaries of TiN (rock salt)", "what_changes": "the boundary", "about": "These values are gathered from the members' own records, and the series may have further members that aren't given here. A pair of members is compared in the methods that have both. The methods disagree on it if two put it in opposite orders, each by more than any stated margin, and it's otherwise too close to tell if one is within that margin. Signs are counted likewise. A percentage is null where the mean size is within the margin. Agreement between methods doesn't show that they're right.", "quantities": [{"quantity": "migration barrier in the easiest direction, in eV", "methods_and_checks": ["r²SCAN forms and saddles in the DFT code, from a learned potential's search, with the other methods as single points on those structures, scaled to their own lattices. They're at 0 K, with one defect in a small periodic cell. Each migration barrier counts from the lowest state in its own cell, so a boundary that binds the mover can have a higher one than the crystal and still carry more. A migration barrier leaves out the cost of forming the defect. No antisites were sought. Too few measurements could be compared to pass or fail our migration barriers in conducting compounds. The mean error of r²SCAN was 1.56 eV for 3 loosely measured activation energies of guests in films of TiN (205% of their size, with all of ours too high). Such measurements disagree widely, and a film may have open gaps between its grains."], "members": [{"member": "Σ3 (111)[1-10] symmetric tilt boundary", "r²SCAN": 3.28, "PBEsol": 3.29, "RPBE": 2.88}, {"member": "Σ5 (210)[001] symmetric tilt boundary", "note": "For Cl in place of N, with one N vacancy, at the boundary: the final single point at its lowest form is magnetic, which lowers it by 0.09 eV in r²SCAN, and it wasn't relaxed in that state.", "r²SCAN": 2.74, "PBEsol": 2.59, "RPBE": 2.4}, {"member": "Σ5 (310)[001] symmetric tilt boundary", "r²SCAN": 2.98, "PBEsol": 2.52, "RPBE": 2.55}, {"member": "Σ13 (510)[001] symmetric tilt boundary", "r²SCAN": 2.54, "PBEsol": 2.47, "RPBE": 2.19}, {"member": "Σ3 (112)[1-10] symmetric tilt boundary", "r²SCAN": 2.5, "PBEsol": 2.5, "RPBE": 2.13}], "agreement": {"margin": 0.05, "all methods": {"on_each_member's_sign": {"agree": 5, "disagree": 0}, "on_each_pair's_order": {"agree": 6, "disagree": 1, "too_close_to_tell": 3}}, "PBEsol against r²SCAN": {"on_each_member's_sign": {"agree": 5, "disagree": 0}, "on_each_pair's_order": {"agree": 6, "disagree": 1, "too_close_to_tell": 3}, "mean_difference": -0.134, "mean_absolute_difference_as_percent_of_the_mean_size": 4.9, "mean_absolute_difference_in_changes_between_members_as_percent_of_their_mean_size": 54.5}, "RPBE against r²SCAN": {"on_each_member's_sign": {"agree": 5, "disagree": 0}, "on_each_pair's_order": {"agree": 9, "disagree": 0, "too_close_to_tell": 1}, "mean_difference": -0.378, "mean_absolute_difference_as_percent_of_the_mean_size": 13.5, "mean_absolute_difference_in_changes_between_members_as_percent_of_their_mean_size": 11.5}}}, {"quantity": "segregation energy of the lowest state, in eV (negative where it's bound)", "methods_and_checks": ["r²SCAN forms and saddles in the DFT code, from a learned potential's search, with the other methods as single points on those structures, scaled to their own lattices. They're at 0 K, with one defect in a small periodic cell. Each migration barrier counts from the lowest state in its own cell, so a boundary that binds the mover can have a higher one than the crystal and still carry more. A migration barrier leaves out the cost of forming the defect. No antisites were sought. Too few measurements could be compared to pass or fail our migration barriers in conducting compounds. The mean error of r²SCAN was 1.56 eV for 3 loosely measured activation energies of guests in films of TiN (205% of their size, with all of ours too high). Such measurements disagree widely, and a film may have open gaps between its grains."], "members": [{"member": "Σ3 (111)[1-10] symmetric tilt boundary", "r²SCAN": -0.63, "PBEsol": -0.47, "RPBE": -0.42}, {"member": "Σ5 (210)[001] symmetric tilt boundary", "note": "For Cl in place of N, with one N vacancy, at the boundary: the final single point at its lowest form is magnetic, which lowers it by 0.09 eV in r²SCAN, and it wasn't relaxed in that state.", "r²SCAN": -2.97, "PBEsol": -2.79, "RPBE": -2.52}, {"member": "Σ5 (310)[001] symmetric tilt boundary", "r²SCAN": -3.12, "PBEsol": -3.06, "RPBE": -2.9}, {"member": "Σ13 (510)[001] symmetric tilt boundary", "r²SCAN": -4.56, "PBEsol": -4.34, "RPBE": -4.16}, {"member": "Σ3 (112)[1-10] symmetric tilt boundary", "r²SCAN": -3.58, "PBEsol": -3.54, "RPBE": -3.28}], "agreement": {"margin": 0.05, "all methods": {"on_each_member's_sign": {"agree": 5, "disagree": 0}, "on_each_pair's_order": {"agree": 10, "disagree": 0}}, "PBEsol against r²SCAN": {"on_each_member's_sign": {"agree": 5, "disagree": 0}, "on_each_pair's_order": {"agree": 10, "disagree": 0}, "mean_difference": 0.132, "mean_absolute_difference_as_percent_of_the_mean_size": 4.4, "mean_absolute_difference_in_changes_between_members_as_percent_of_their_mean_size": 5.7}, "RPBE against r²SCAN": {"on_each_member's_sign": {"agree": 5, "disagree": 0}, "on_each_pair's_order": {"agree": 10, "disagree": 0}, "mean_difference": 0.316, "mean_absolute_difference_as_percent_of_the_mean_size": 10.6, "mean_absolute_difference_in_changes_between_members_as_percent_of_their_mean_size": 7.8}}}, {"quantity": "migration barrier in the easiest direction less the perfect crystal's, in eV", "methods_and_checks": ["r²SCAN forms and saddles in the DFT code, from a learned potential's search, with the other methods as single points on those structures, scaled to their own lattices. They're at 0 K, with one defect in a small periodic cell. Each migration barrier counts from the lowest state in its own cell, so a boundary that binds the mover can have a higher one than the crystal and still carry more. A migration barrier leaves out the cost of forming the defect. No antisites were sought. Too few measurements could be compared to pass or fail our migration barriers in conducting compounds. The mean error of r²SCAN was 1.56 eV for 3 loosely measured activation energies of guests in films of TiN (205% of their size, with all of ours too high). Such measurements disagree widely, and a film may have open gaps between its grains."], "members": [{"member": "Σ3 (111)[1-10] symmetric tilt boundary", "r²SCAN": -0.44, "PBEsol": -0.17, "RPBE": -0.44}, {"member": "Σ5 (210)[001] symmetric tilt boundary", "note": "For Cl in place of N, with one N vacancy, at the boundary: the final single point at its lowest form is magnetic, which lowers it by 0.09 eV in r²SCAN, and it wasn't relaxed in that state.", "r²SCAN": -0.98, "PBEsol": -0.88, "RPBE": -0.93}, {"member": "Σ5 (310)[001] symmetric tilt boundary", "r²SCAN": -0.74, "PBEsol": -0.95, "RPBE": -0.77}, {"member": "Σ13 (510)[001] symmetric tilt boundary", "r²SCAN": -1.18, "PBEsol": -1.0, "RPBE": -1.14}, {"member": "Σ3 (112)[1-10] symmetric tilt boundary", "r²SCAN": -1.22, "PBEsol": -0.96, "RPBE": -1.2}], "agreement": {"margin": 0.05, "all methods": {"on_each_member's_sign": {"agree": 5, "disagree": 0}, "on_each_pair's_order": {"agree": 6, "disagree": 1, "too_close_to_tell": 3}}, "PBEsol against r²SCAN": {"on_each_member's_sign": {"agree": 5, "disagree": 0}, "on_each_pair's_order": {"agree": 6, "disagree": 1, "too_close_to_tell": 3}, "mean_difference": 0.12, "mean_absolute_difference_as_percent_of_the_mean_size": 22.4, "mean_absolute_difference_in_changes_between_members_as_percent_of_their_mean_size": 56.0}, "RPBE against r²SCAN": {"on_each_member's_sign": {"agree": 5, "disagree": 0}, "on_each_pair's_order": {"agree": 9, "disagree": 0, "too_close_to_tell": 1}, "mean_difference": 0.016, "mean_absolute_difference_as_percent_of_the_mean_size": 3.1, "mean_absolute_difference_in_changes_between_members_as_percent_of_their_mean_size": 10.0}}}, {"quantity": "activation energy of that mover's dilute flux in the easiest direction less the perfect crystal's, in eV (with the segregation energy counted)", "methods_and_checks": ["r²SCAN forms and saddles in the DFT code, from a learned potential's search, with the other methods as single points on those structures, scaled to their own lattices. They're at 0 K, with one defect in a small periodic cell. Each migration barrier counts from the lowest state in its own cell, so a boundary that binds the mover can have a higher one than the crystal and still carry more. A migration barrier leaves out the cost of forming the defect. No antisites were sought. Too few measurements could be compared to pass or fail our migration barriers in conducting compounds. The mean error of r²SCAN was 1.56 eV for 3 loosely measured activation energies of guests in films of TiN (205% of their size, with all of ours too high). Such measurements disagree widely, and a film may have open gaps between its grains."], "members": [{"member": "Σ3 (111)[1-10] symmetric tilt boundary", "r²SCAN": -1.07, "PBEsol": -0.64, "RPBE": -0.87}, {"member": "Σ5 (210)[001] symmetric tilt boundary", "note": "For Cl in place of N, with one N vacancy, at the boundary: the final single point at its lowest form is magnetic, which lowers it by 0.09 eV in r²SCAN, and it wasn't relaxed in that state.", "r²SCAN": -3.95, "PBEsol": -3.67, "RPBE": -3.44}, {"member": "Σ5 (310)[001] symmetric tilt boundary", "r²SCAN": -3.86, "PBEsol": -4.01, "RPBE": -3.67}, {"member": "Σ13 (510)[001] symmetric tilt boundary", "r²SCAN": -5.74, "PBEsol": -5.34, "RPBE": -5.3}, {"member": "Σ3 (112)[1-10] symmetric tilt boundary", "r²SCAN": -4.8, "PBEsol": -4.5, "RPBE": -4.47}], "agreement": {"margin": 0.05, "all methods": {"on_each_member's_sign": {"agree": 5, "disagree": 0}, "on_each_pair's_order": {"agree": 9, "disagree": 1}}, "PBEsol against r²SCAN": {"on_each_member's_sign": {"agree": 5, "disagree": 0}, "on_each_pair's_order": {"agree": 9, "disagree": 1}, "mean_difference": 0.252, "mean_absolute_difference_as_percent_of_the_mean_size": 8.0, "mean_absolute_difference_in_changes_between_members_as_percent_of_their_mean_size": 12.5}, "RPBE against r²SCAN": {"on_each_member's_sign": {"agree": 5, "disagree": 0}, "on_each_pair's_order": {"agree": 9, "disagree": 1}, "mean_difference": 0.334, "mean_absolute_difference_as_percent_of_the_mean_size": 8.6, "mean_absolute_difference_in_changes_between_members_as_percent_of_their_mean_size": 8.6}}}]}